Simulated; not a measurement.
{"material": "amorphous La₅₁Al₂₉Si₂₀ oxide", "family": "silicate, aluminate and oxynitride glasses", "design": {"Al": 29, "Mg": 0, "Sr": 0, "La": 51, "Y": 0, "Sc": 0, "Ta": 0, "Ti": 0, "nitrogen": 0}, "nominal_atomic_percent": {"La": 19.61, "Al": 11.15, "Si": 7.69, "O": 61.54}, "method": "One small cell of this glass, which a learned potential quenched from the melt. r²SCAN in the DFT code relaxed the atoms without spin, in a cell whose volume the potential had set, and HSE06 was run on the result. A gap lies between a cell's highest filled and lowest empty levels at Γ, so tail and defect states count. The formation energy is from the elements' crystals and O₂ and N₂ molecules, with no correction. The quench is many orders of magnitude faster than any real melt's, and the glass has no hydrogen or pores, so a deposited film may be denser or lighter. This composition may crystallise or unmix when it is really melted.", "check_against_measurements": "None of these values has been checked against measurements.", "atoms_in_the_cell": {"Al": 8, "La": 16, "O": 48, "Si": 6}, "shows_crystalline_order": false, "formation_energy_ev_per_atom": -3.424, "r2scan_gap_ev": 4.373, "hse06_gap_ev": 5.475, "relaxation": {"converged": true, "steps": 6, "energy_change_ev": -0.091, "largest_force_left_ev_per_angstrom": 0.053}, "structure_from_the_learned_potential": {"cubic_cell_side_angstrom": 10.519, "positions_angstrom": {"Al": [[5.03, 1.815, 7.231], [3.027, 1.944, 4.649], [5.751, 9.347, 8.27], [3.277, 0.626, 8.909], [8.582, 8.589, 8.101], [8.405, 6.423, 4.796], [2.233, 7.655, 9.392], [3.467, 5.374, 0.067]], "La": [[0.448, 10.141, 10.086], [6.56, 3.407, 4.818], [1.136, 7.549, 5.324], [3.798, 9.376, 1.064], [0.087, 3.924, 4.558], [10.032, 5.754, 8.136], [0.416, 6.416, 1.643], [7.539, 8.694, 0.703], [2.726, 4.149, 7.603], [6.59, 5.449, 8.189], [8.541, 2.057, 8.572], [8.653, 2.212, 1.798], [5.44, 7.309, 3.958], [1.552, 2.755, 1.015], [8.412, 10.053, 5.277], [5.37, 2.759, 0.352]], "O": [[3.827, 0.732, 3.658], [0.052, 4.117, 2.105], [10.025, 6.367, 4.097], [10.252, 1.818, 10.431], [4.188, 2.498, 5.844], [1.525, 1.69, 5.532], [2.708, 9.364, 9.392], [9.864, 0.689, 6.881], [8.653, 2.688, 4.153], [3.997, 2.339, 8.595], [1.059, 5.372, 6.258], [3.134, 7.079, 0.294], [4.736, 4.971, 3.841], [2.287, 6.023, 3.291], [7.501, 7.933, 4.777], [8.622, 6.568, 1.409], [5.996, 1.854, 2.575], [1.997, 4.683, 9.841], [0.638, 1.137, 2.563], [7.384, 5.55, 3.59], [6.323, 0.636, 4.826], [4.544, 5.521, 6.698], [8.162, 5.336, 6.158], [7.943, 7.18, 8.914], [0.361, 3.042, 7.418], [8.936, 9.628, 9.485], [1.692, 0.841, 8.106], [0.072, 9.487, 4.206], [9.134, 10.101, 2.055], [5.627, 9.623, 2.68], [1.129, 9.143, 1.758], [5.651, 9.321, 10.046], [7.13, 4.224, 1.359], [8.508, 4.304, 8.906], [3.522, 4.4, 1.556], [5.215, 7.774, 7.714], [4.838, 4.842, 9.67], [3.629, 7.77, 5.527], [6.113, 6.83, 1.722], [4.671, 0.137, 7.776], [2.663, 6.947, 7.848], [3.26, 1.008, 0.198], [2.526, 3.375, 3.687], [7.29, 9.604, 7.417], [7.269, 1.717, 10.461], [6.563, 2.652, 7.22], [9.764, 8.021, 6.905], [0.545, 7.448, 9.777]], "Si": [[0.741, 1.52, 6.957], [7.319, 5.715, 1.933], [4.022, 7.048, 6.928], [5.461, 0.571, 3.451], [3.299, 4.754, 3.173], [0.154, 10.106, 2.708]]}}, "structure_relaxed_by_dft": {"cubic_cell_side_angstrom": 10.519, "positions_angstrom": {"Al": [[5.031, 1.799, 7.205], [3.016, 1.926, 4.646], [5.764, 9.353, 8.259], [3.281, 0.607, 8.895], [8.615, 8.586, 8.107], [8.418, 6.419, 4.794], [2.231, 7.66, 9.389], [3.442, 5.38, 0.061]], "La": [[0.428, 10.153, 10.114], [6.57, 3.406, 4.797], [1.126, 7.555, 5.38], [3.789, 9.369, 1.068], [0.075, 3.934, 4.599], [10.037, 5.716, 8.206], [0.412, 6.439, 1.674], [7.539, 8.723, 0.726], [2.768, 4.164, 7.61], [6.592, 5.45, 8.183], [8.544, 2.053, 8.547], [8.664, 2.257, 1.762], [5.459, 7.303, 3.984], [1.552, 2.751, 1.022], [8.419, 10.072, 5.293], [5.36, 2.753, 0.341]], "O": [[3.816, 0.709, 3.656], [0.031, 4.115, 2.108], [10.037, 6.365, 4.095], [10.228, 1.861, 10.414], [4.175, 2.495, 5.833], [1.517, 1.686, 5.535], [2.694, 9.359, 9.394], [9.871, 0.696, 6.879], [8.651, 2.675, 4.157], [4.012, 2.323, 8.591], [1.052, 5.392, 6.284], [3.118, 7.081, 0.295], [4.724, 4.975, 3.844], [2.277, 6.023, 3.304], [7.522, 7.937, 4.79], [8.617, 6.562, 1.391], [5.975, 1.848, 2.596], [1.96, 4.688, 9.835], [0.653, 1.114, 2.53], [7.38, 5.573, 3.58], [6.313, 0.616, 4.834], [4.563, 5.535, 6.681], [8.185, 5.305, 6.135], [7.998, 7.15, 8.88], [0.348, 3.052, 7.408], [8.935, 9.618, 9.507], [1.692, 0.864, 8.116], [0.052, 9.498, 4.21], [9.18, 10.082, 1.998], [5.626, 9.619, 2.675], [1.171, 9.112, 1.791], [5.657, 9.34, 10.038], [7.1, 4.248, 1.35], [8.467, 4.288, 8.906], [3.491, 4.407, 1.556], [5.241, 7.769, 7.714], [4.79, 4.835, 9.64], [3.627, 7.774, 5.54], [6.103, 6.852, 1.713], [4.664, 0.121, 7.75], [2.682, 6.93, 7.861], [3.258, 0.974, 0.19], [2.527, 3.377, 3.7], [7.319, 9.612, 7.433], [7.246, 1.716, 10.44], [6.563, 2.646, 7.176], [9.81, 8.057, 6.911], [0.549, 7.447, 9.796]], "Si": [[0.741, 1.531, 6.964], [7.303, 5.734, 1.923], [4.033, 7.056, 6.93], [5.451, 0.559, 3.462], [3.287, 4.757, 3.175], [0.175, 10.088, 2.707]]}}, "run_times": ["a learned potential's quench at 7 K/ps in LAMMPS, 4 melts to a run, 4 runs (398 to 403 atoms): 3,781 to 4,160 s each on 4 vCPUs (AMD EPYC).", "a learned potential's quench of 6 small cells in LAMMPS (78 atoms): 319 s on 4 vCPUs (AMD EPYC).", "r²SCAN relaxation, 6 runs (78 atoms): 37 to 104 s each on 16 vCPUs (AMD EPYC, Intel Xeon).", "r²SCAN single point, 6 runs (78 atoms): 8 to 16 s each on 16 vCPUs (AMD EPYC, Intel Xeon).", "HSE06 single point, 6 runs (78 atoms): 16 to 53 s each on 16 vCPUs (AMD EPYC, Intel Xeon)."]}